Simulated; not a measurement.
{"formula": "AgAlP2O7", "space_group": "P2_1/c", "property": "elastic stiffness", "method": {"name": "r²SCAN, from the stresses under strains of about 1% with the atoms relaxed, at 0 K", "program": "dft", "known_error": "In our tests of r²SCAN on semiconductors and insulators without moments, the bulk modulus was typically 6% from the measured one (167 crystals), and the shear modulus 4%, mostly too high (57)."}, "notes": ["The constants are the independent ones, in Voigt's notation, with x along a and y in the plane of a and b.", "The first three moduli are a polycrystal's, as Hill's means of Reuss's and Voigt's bounds, and they give the sound speeds and the Debye temperature. The hydrostatic bulk modulus is a single crystal's, in the limit of zero pressure. The minimum conductivity is Cahill's estimate of what vibrations alone would carry in the same solid fully disordered, at high temperature, and isn't the crystal's.", "An elastically stable crystal can still have unstable vibrations.", "The remaining notes are on the crystal's structure and ground state.", "r²SCAN puts Cu's and Ag's filled d levels too high, so such a compound's gap is typically 0.8 to 1.5 eV too narrow, and can close."], "values": {"bulk_modulus_GPa": 112, "shear_modulus_GPa": 57.4, "young_modulus_GPa": 147, "poisson_ratio": 0.28, "elastically_stable": true, "elastic_constants_GPa": {"C11": 220, "C12": 79.4, "C13": 76.6, "C22": 144, "C23": 74.1, "C33": 210, "C44": 74.4, "C55": 48.7, "C66": 60.1, "C15": -6.4, "C25": -16.0, "C35": 5.8, "C46": -2.9}, "density_g_per_cm3": 4.19, "hydrostatic_bulk_modulus_GPa": 109, "bulk_modulus_bounds_GPa": [109, 115], "shear_modulus_bounds_GPa": [55.3, 59.6], "universal_anisotropy_index": 0.44, "bulk_over_shear_modulus": 1.95, "young_moduli_along_x_y_z_GPa": [169, 98.7, 161], "linear_compressibilities_along_x_y_z_per_TPa": [2.07, 4.8, 2.27], "longitudinal_sound_speed_km_per_s": 6.71, "transverse_sound_speed_km_per_s": 3.7, "mean_sound_speed_km_per_s": 4.13, "debye_temperature_K": 550, "minimum_lattice_thermal_conductivity_W_per_m_K": 1.6}, "structure": {"cell": {"a": 7.235, "b": 7.816, "c": 9.33, "beta": 111.81}, "sites": [["Ag", "4e", 0.1992, 0.0278, 0.1809], ["Al", "4e", 0.2389, 0.0089, 0.7508], ["P", "4e", 0.1726, 0.7036, 0.9524], ["P", "4e", 0.4253, 0.2461, 0.0478], ["O", "4e", 0.0258, 0.5834, 0.84], ["O", "4e", 0.148, 0.61, 0.3976], ["O", "4e", 0.1812, 0.688, 0.1164], ["O", "4e", 0.3058, 0.201, 0.8815], ["O", "4e", 0.3132, 0.1339, 0.6117], ["O", "4e", 0.3831, 0.6458, 0.9466], ["O", "4e", 0.4965, 0.5874, 0.3517]], "relaxed_in": "r²SCAN", "starting_structure": "a guess, made by putting other elements into another crystal's structure, and relaxing or resizing it with learned potentials"}, "ground_state": {"method": "r²SCAN", "program": "dft", "energy_above_hull_meV_per_atom": 0, "magnetic_order": "none"}, "run_times": {"this_property": ["r²SCAN relaxation in a fixed cell for the elastic constants, 9 runs (44 atoms, 48 k-points): from 24 s (2 steps) to 2.2 min (6 steps) on 16 vCPUs (Intel Xeon), summing to 11 min."]}}